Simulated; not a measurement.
{"material": "C2/m Al₂O₃(100) on I-4 InPS₄(100)", "family": "junctions of semiconductors and insulators", "design": {"substrate": "InPS4", "film": "Al2O3 C2/m", "fit": 1}, "method": "One abrupt interface between two stoichiometric slabs in vacuum, at 0 K, with the film strained to the substrate. Indices are on the axes of each space group's standard setting. Each crystal was relaxed beforehand in r²SCAN+rVV10 in VASP. The learned potential PET-MAD ranked its faces and endings, and with D3 chose the arrangement, and but for magnetic metals and some other magnets set the film's thinning and inner displacements and each slab's far face, which DFT holds as they are. r²SCAN+rVV10 in our DFT code (PAW, 480 eV, dipole correction) relaxed up to 6 Å on each side of the interface, and the same atoms of each slab alone, for up to three pairs of endings. The values are those of the pair with the highest work of separation less the cost of its two cuts, which is the potential's less what the bare slabs gain in DFT. Band edges are those of the unstrained bulk crystals in HSE06, plus any spin–orbit shift from r²SCAN in VASP, lined up by the atoms' potentials in each slab's middle, and followed to the interface along any field there.", "check_against_measurements": {"summary": "The valence offsets were compared with published measurements on 103 pairs, whatever face was measured, and the conduction offsets on 40, many of them derived from measured gaps. They were 0.91 and 0.93 eV off (root mean square). Half of the valence offsets were within 0.38 eV, but 19 missed by over 1 eV, and the worst by 3.9 eV. Sorted afterwards, those with a face that is said to be made neutral by a partly filled plane, or with a warning of a field, did no better than predicting no change, and those with a gap of over 6 eV were about 1.2 eV off. The work and the dipole are unchecked. About a fifth of the library was added after this comparison: most of its magnets, ordered alloys and semimetals, every crystal of over 24 atoms, and those with Pr, Nd or a noble gas.", "properties": {"valence offset": {"bar": "missed, with a mean error in a change of 0.92 eV, against a bar of 0.35 and 1.76 for predicting no change", "least_change_taken_as_resolved": "0.95 eV"}, "conduction offset": {"bar": "missed, with a mean error in a change of 0.70 eV, against a bar of 0.35 and 1.42 for predicting no change", "least_change_taken_as_resolved": "0.95 eV"}}}, "known_limit": "Our DFT code often warns that a k-mesh, which is shifted off Γ, lacks the crystal's symmetry. For 107 bulk crystals with that warning, the HSE06 gaps were within 0.1 eV of VASP's. Its effect on the slabs is untested.", "warnings": ["Nothing tests how far the two crystals would react in time, or whether this interface could be grown. Other faces, endings or oxygen contents can give very different values."], "caution": "Some of these results are doubtful; see the notes after them.", "substrate": {"formula": "InPS4", "space_group": "I-4", "lattice_lengths_A": [5.637, 5.637, 9.058], "face": "(100)", "cells_in_the_ending": 1, "outer_planes_before_relaxing": "S₂, InP at 1.3 Å, S₂ at 2.6 Å, S₂ at 2.9 Å (the cut goes through a plane of S₃, and leaves it partly filled, with S₂)", "on_the_relaxed_bare_face": "each element's outermost atom lies at a depth of 0.0 Å for S, 1.2 Å for P and 2.0 Å for In", "hse06_gap_eV": 3.47, "r2scan_rvv10_gap_without_spin_orbit_coupling_eV": 2.81, "spin_orbit_coupling_included": true, "bare_ionisation_energy_eV": 7.36, "bare_electron_affinity_eV": 3.9}, "film": {"formula": "Al2O3", "space_group": "C2/m", "lattice_lengths_A": [11.754, 2.903, 5.61], "face": "(100)", "cells_in_the_ending": 1, "outer_planes_before_relaxing": "AlO₂, Al at 0.9 Å, O₂ at 2.0 Å", "on_the_relaxed_bare_face": "each element's outermost atom lies at a depth of 0.0 Å for O and 0.2 Å for Al", "note": "The lattice lengths are the unstrained crystal's, and the bare levels the strained film's.", "hse06_gap_eV": 6.64, "r2scan_rvv10_gap_without_spin_orbit_coupling_eV": 5.57, "spin_orbit_coupling_included": false, "bare_ionisation_energy_eV": 7.84, "bare_electron_affinity_eV": 1.2}, "fit": "3 cells of Al₂O₃(100) on 1 of InPS₄(100), with [001] along [010], in 51.1 Å² and 162 atoms; the film is strained by +4.0% and +0.5% in the plane and −1.9% along its normal", "values": {"valence_offset_eV": -0.04, "conduction_offset_eV": 3.13, "work_of_separation_J_per_m2": 0.21, "shortest_distance_across_A": 2.84, "interface_dipole_eV": 0.43, "alignment": "between types I and II, as the two valence edges are nearly level"}, "standard_errors": {}, "definitions": {"valence_offset_eV": "The film's valence edge less the substrate's.", "conduction_offset_eV": "The film's conduction edge less the substrate's.", "work_of_separation_J_per_m2": "The energy to part the interface into two relaxed slabs, with the film still strained.", "shortest_distance_across_A": "The shortest distance between an atom of the substrate and one of the film.", "interface_dipole_eV": "How far joining raises the film's levels against the substrate's, from where a common vacuum level puts them."}, "search": ["the learned potential PET-MAD, with D3's dispersion, relaxed 32 placings, and has a work of separation of 0.23 J/m² for this one", "InPS₄ ends, before relaxing and in one cell of its face, in S₂, InP at 1.3 Å, S₂ at 2.6 Å, S₂ at 2.9 Å (the cut goes through a plane of S₃, and leaves it partly filled, with S₂)", "Al₂O₃ ends, before relaxing and in one cell of its face, in AlO₂, Al at 0.9 Å, O₂ at 2.0 Å"], "other_endings": [], "bonding": "shortest distance across 2.84 Å (Al–S, the film's atom first); contacts within 1.17 times their covalent radii and 0.7 Å of both atoms' shortest: none", "structure": {"cell_A": [[5.637, 0.0, 0.0], [0.0, 9.058, 0.0], [0.0, 0.0, 56.0]], "symbols": "S S In P S S S S In P S S S S In P S S S S In P S S S S In P S S S S In P S S S S In P S S O O Al Al O O Al Al O O O O Al Al O O Al Al O O O O Al Al O O Al Al O O O O Al Al O O Al Al O O O O Al Al O O Al Al O O O O Al Al O O Al Al O O O O Al Al O O Al Al O O O O Al Al O O Al Al O O O O Al Al O O Al Al O O O O Al Al O O Al Al O O O O Al Al O O Al Al O O O O Al Al O O Al Al O O", "substrate_atoms": 42, "positions_from_the_learned_potential_A": [[3.79, 7.94, 6.66], [1.34, 5.67, 6.82], [5.18, 8.21, 8.67], [2.59, 6.72, 7.82], [4.07, 5.72, 8.98], [1.82, 7.91, 9.38], [1.07, 3.35, 9.48], [4.23, 1.2, 9.74], [2.82, 4.53, 10.82], [5.63, 2.24, 10.82], [1.33, 1.14, 11.9], [4.55, 3.34, 12.18], [3.91, 7.87, 12.3], [1.47, 5.71, 12.55], [0.0, 0.0, 13.65], [2.82, 6.79, 13.65], [4.17, 5.71, 14.74], [1.73, 7.87, 14.99], [1.09, 3.34, 15.12], [4.29, 1.18, 15.37], [2.82, 4.53, 16.46], [0.0, 2.26, 16.46], [1.35, 1.18, 17.55], [4.55, 3.34, 17.81], [3.91, 7.87, 17.93], [1.47, 5.71, 18.19], [0.0, 0.0, 19.28], [2.82, 6.79, 19.28], [4.17, 5.71, 20.37], [1.74, 7.89, 20.63], [1.07, 3.45, 20.82], [4.33, 1.19, 21.03], [2.86, 4.57, 22.16], [0.02, 2.28, 22.13], [1.43, 1.23, 23.18], [4.56, 3.33, 23.51], [3.85, 7.85, 23.52], [1.59, 5.7, 24.03], [0.48, 8.23, 24.21], [3.05, 6.78, 25.14], [4.34, 5.75, 26.18], [1.86, 8.05, 26.22], [4.42, 5.89, 49.34], [1.21, 5.89, 49.31], [5.63, 4.39, 49.09], [2.82, 5.89, 48.53], [2.84, 4.38, 47.56], [5.61, 4.38, 47.28], [0.01, 5.89, 46.37], [2.73, 4.38, 45.69], [1.58, 5.89, 45.62], [4.09, 5.89, 45.5], [2.89, 4.38, 43.78], [5.42, 7.41, 43.64], [4.27, 5.9, 43.62], [1.36, 4.39, 42.85], [1.41, 5.9, 41.93], [4.13, 5.89, 41.77], [4.19, 4.38, 40.84], [1.28, 5.89, 40.08], [0.12, 4.38, 40.06], [2.65, 7.41, 39.92], [1.46, 5.89, 38.19], [3.99, 5.9, 38.05], [2.83, 4.39, 38.03], [5.56, 5.9, 37.26], [5.62, 4.39, 36.33], [2.7, 4.38, 36.18], [2.75, 5.89, 35.25], [5.48, 4.38, 34.49], [4.33, 5.89, 34.47], [1.22, 5.9, 34.32], [0.02, 4.39, 32.6], [2.54, 7.4, 32.48], [1.39, 5.9, 32.41], [4.11, 4.4, 31.71], [4.15, 5.9, 30.78], [1.27, 5.89, 30.54], [1.29, 7.41, 29.61], [4.12, 5.9, 28.92], [2.9, 7.43, 28.84], [5.34, 7.44, 28.79], [4.42, 8.91, 49.34], [1.21, 8.91, 49.31], [5.63, 7.41, 49.09], [2.82, 8.91, 48.53], [2.84, 7.4, 47.56], [5.61, 7.4, 47.28], [0.01, 8.91, 46.37], [2.73, 7.4, 45.69], [1.58, 8.91, 45.62], [4.09, 8.91, 45.5], [2.89, 7.4, 43.78], [5.42, 1.37, 43.64], [4.27, 8.92, 43.62], [1.36, 7.41, 42.85], [1.41, 8.92, 41.93], [4.13, 8.91, 41.77], [4.19, 7.4, 40.84], [1.28, 8.91, 40.08], [0.12, 7.4, 40.06], [2.65, 1.37, 39.92], [1.46, 8.91, 38.19], [3.99, 8.92, 38.05], [2.83, 7.41, 38.03], [5.56, 8.92, 37.26], [5.62, 7.41, 36.33], [2.7, 7.4, 36.18], [2.75, 8.91, 35.25], [5.48, 7.4, 34.49], [4.33, 8.91, 34.47], [1.22, 8.92, 34.32], [0.02, 7.4, 32.6], [2.53, 1.37, 32.5], [1.39, 8.92, 32.42], [4.11, 7.4, 31.7], [4.15, 8.93, 30.84], [1.28, 8.93, 30.56], [1.3, 1.37, 29.58], [4.13, 8.93, 29.03], [2.91, 1.37, 28.79], [5.34, 1.37, 28.77], [4.42, 2.88, 49.34], [1.21, 2.87, 49.31], [5.63, 1.37, 49.09], [2.82, 2.87, 48.53], [2.84, 1.36, 47.56], [5.61, 1.36, 47.28], [0.01, 2.87, 46.37], [2.73, 1.36, 45.69], [1.58, 2.87, 45.62], [4.09, 2.87, 45.5], [2.89, 1.36, 43.78], [5.42, 4.39, 43.64], [4.27, 2.88, 43.62], [1.36, 1.37, 42.85], [1.41, 2.88, 41.93], [4.13, 2.87, 41.77], [4.19, 1.36, 40.84], [1.28, 2.87, 40.08], [0.12, 1.36, 40.06], [2.65, 4.39, 39.92], [1.46, 2.87, 38.19], [3.99, 2.88, 38.05], [2.83, 1.37, 38.03], [5.56, 2.88, 37.26], [5.62, 1.37, 36.33], [2.7, 1.36, 36.18], [2.75, 2.87, 35.25], [5.48, 1.36, 34.49], [4.33, 2.87, 34.47], [1.22, 2.88, 34.32], [0.03, 1.37, 32.62], [2.54, 4.39, 32.48], [1.39, 2.88, 32.41], [4.11, 1.38, 31.75], [4.15, 2.87, 30.82], [1.27, 2.87, 30.55], [1.29, 4.38, 29.59], [4.12, 2.88, 29.02], [2.9, 4.36, 28.8], [5.34, 4.36, 28.77]], "relaxed_positions_A": [[3.79, 7.94, 6.66], [1.34, 5.67, 6.82], [5.18, 8.21, 8.67], [2.59, 6.72, 7.82], [4.07, 5.72, 8.98], [1.82, 7.91, 9.38], [1.07, 3.35, 9.48], [4.23, 1.2, 9.74], [2.82, 4.53, 10.82], [5.63, 2.24, 10.82], [1.33, 1.14, 11.9], [4.55, 3.34, 12.18], [3.91, 7.87, 12.3], [1.47, 5.71, 12.55], [0.0, 0.0, 13.65], [2.82, 6.79, 13.65], [4.17, 5.71, 14.74], [1.73, 7.87, 14.99], [1.09, 3.34, 15.12], [4.29, 1.18, 15.37], [2.82, 4.53, 16.46], [0.0, 2.26, 16.46], [1.35, 1.18, 17.55], [4.55, 3.34, 17.81], [3.91, 7.87, 17.93], [1.47, 5.71, 18.19], [0.0, 0.0, 19.28], [2.82, 6.79, 19.28], [4.17, 5.71, 20.37], [1.73, 7.89, 20.63], [1.07, 3.45, 20.79], [4.3, 1.2, 21.0], [2.83, 4.57, 22.16], [0.01, 2.28, 22.11], [1.41, 1.21, 23.14], [4.55, 3.33, 23.49], [3.83, 7.88, 23.5], [1.56, 5.72, 24.0], [0.44, 8.25, 24.25], [3.04, 6.78, 25.11], [4.34, 5.77, 26.13], [1.83, 8.03, 26.23], [4.43, 5.89, 49.35], [1.22, 5.89, 49.33], [5.64, 4.38, 49.1], [2.83, 5.89, 48.54], [2.85, 4.38, 47.58], [5.62, 4.38, 47.3], [0.01, 5.89, 46.39], [2.74, 4.38, 45.71], [1.59, 5.88, 45.63], [4.1, 5.89, 45.51], [2.9, 4.38, 43.8], [5.43, 7.4, 43.65], [4.27, 5.89, 43.63], [1.37, 4.39, 42.87], [1.42, 5.9, 41.94], [4.14, 5.89, 41.79], [4.19, 4.38, 40.86], [1.29, 5.89, 40.1], [0.13, 4.38, 40.07], [2.66, 7.41, 39.93], [1.47, 5.89, 38.2], [4.0, 5.9, 38.06], [2.84, 4.38, 38.04], [5.57, 5.9, 37.28], [5.63, 4.39, 36.35], [2.71, 4.38, 36.2], [2.76, 5.89, 35.27], [5.49, 4.38, 34.5], [4.33, 5.89, 34.48], [1.23, 5.9, 34.34], [0.03, 4.39, 32.61], [2.54, 7.4, 32.48], [1.39, 5.89, 32.43], [4.12, 4.39, 31.72], [4.16, 5.89, 30.79], [1.28, 5.89, 30.56], [1.3, 7.41, 29.62], [4.13, 5.89, 28.96], [2.92, 7.42, 28.84], [5.36, 7.43, 28.8], [4.43, 8.91, 49.35], [1.22, 8.91, 49.33], [5.64, 7.4, 49.1], [2.83, 8.91, 48.54], [2.85, 7.4, 47.58], [5.62, 7.4, 47.3], [0.01, 8.91, 46.39], [2.74, 7.39, 45.71], [1.59, 8.9, 45.63], [4.1, 8.91, 45.51], [2.9, 7.4, 43.8], [5.43, 1.37, 43.65], [4.27, 8.91, 43.63], [1.37, 7.41, 42.87], [1.42, 8.92, 41.94], [4.14, 8.91, 41.79], [4.19, 7.4, 40.86], [1.29, 8.91, 40.1], [0.13, 7.4, 40.07], [2.66, 1.37, 39.93], [1.47, 8.91, 38.2], [4.0, 8.91, 38.06], [2.84, 7.4, 38.04], [5.57, 8.92, 37.28], [5.63, 7.41, 36.35], [2.71, 7.4, 36.2], [2.76, 8.91, 35.27], [5.49, 7.4, 34.5], [4.33, 8.91, 34.48], [1.23, 8.92, 34.34], [0.03, 7.4, 32.61], [2.54, 1.37, 32.5], [1.4, 8.92, 32.43], [4.12, 7.4, 31.72], [4.16, 8.93, 30.84], [1.28, 8.93, 30.57], [1.31, 1.37, 29.6], [4.14, 8.92, 29.04], [2.91, 1.36, 28.8], [5.35, 1.36, 28.77], [4.43, 2.87, 49.35], [1.22, 2.87, 49.33], [5.64, 1.36, 49.1], [2.83, 2.87, 48.54], [2.85, 1.36, 47.58], [5.62, 1.36, 47.3], [0.01, 2.87, 46.39], [2.74, 1.36, 45.71], [1.59, 2.87, 45.63], [4.1, 2.87, 45.51], [2.9, 1.36, 43.8], [5.43, 4.39, 43.65], [4.27, 2.88, 43.63], [1.37, 1.37, 42.87], [1.42, 2.88, 41.94], [4.14, 2.87, 41.79], [4.19, 1.36, 40.86], [1.29, 2.87, 40.1], [0.13, 1.36, 40.07], [2.66, 4.39, 39.93], [1.47, 2.87, 38.2], [4.0, 2.88, 38.06], [2.84, 1.37, 38.04], [5.57, 2.88, 37.28], [5.63, 1.37, 36.35], [2.71, 1.36, 36.2], [2.76, 2.87, 35.27], [5.49, 1.36, 34.5], [4.33, 2.87, 34.48], [1.23, 2.88, 34.34], [0.04, 1.37, 32.62], [2.54, 4.39, 32.48], [1.39, 2.88, 32.43], [4.12, 1.37, 31.75], [4.16, 2.87, 30.83], [1.28, 2.87, 30.56], [1.3, 4.38, 29.6], [4.13, 2.88, 29.02], [2.91, 4.36, 28.82], [5.35, 4.37, 28.77]], "largest_force_eV_per_A": 0.059}, "notes_on_the_results": {"warnings": ["InPS₄'s bare levels, and so the dipole, are those of its partly filled plane, and may be far from a real surface's. So may the line-up, where the crystals hardly bond."]}, "run_times": ["structure search with the learned potential PET-MAD and D3 (162 atoms): 416 s on 16 vCPUs (Intel Xeon).", "r²SCAN+rVV10 potentials and edges of a bulk crystal in our DFT code, 2 runs (6 to 10 atoms): 5 to 9 s each on 16 vCPUs (AMD EPYC, Intel Xeon).", "HSE06 band edges of a bulk crystal in our DFT code, 2 runs (6 to 10 atoms): 27 to 31 s each on 16 vCPUs (Intel Xeon).", "r²SCAN+rVV10 relaxation of a slab in our DFT code, 3 runs (42 to 162 atoms): 73 to 311 s each on 16 vCPUs (Intel Xeon).", "r²SCAN+rVV10 single point of a slab in our DFT code, 3 runs (42 to 162 atoms): 39 to 249 s each on 16 vCPUs (Intel Xeon)."]}